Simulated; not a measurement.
{"material": "Cmcm ZrSi₂(010) on P4/nmm LaSF(001)", "family": "metals on semiconductors and insulators", "design": {"substrate": "LaSF", "film": "ZrSi2", "fit": 1}, "method": "One abrupt interface between two stoichiometric slabs in vacuum, at 0 K, with the film strained to the substrate. Indices are on the axes of each space group's standard setting. Each crystal was relaxed beforehand in r²SCAN+rVV10 in VASP. The learned potential PET-MAD ranked its faces and endings, and with D3 chose the arrangement, and but for magnetic metals and some other magnets set the film's thinning and inner displacements and each slab's far face, which DFT holds as they are. r²SCAN+rVV10 in our DFT code (PAW, 480 eV, dipole correction) relaxed up to 6 Å on each side of the interface, and the same atoms of each slab alone, for up to three pairs of endings. The values are those of the pair with the highest work of separation less the cost of its two cuts, which is the potential's less what the bare slabs gain in DFT. That pair's bare film is then compared, by its shape, with a table, made once beforehand, of the substrates that this library's calculations relaxed for the same cut of its face. Here the most like of them lies clearly above the lowest in a cell that tiles this one, of those with no more paired anions. So the film is also started from that lowest slab, strained to fit, and relaxed and run in the same way as the search's. It ends 0.17 J/m² lower, so the work of separation, the film's bare levels and the dipole are that film's. Band edges are those of the unstrained bulk crystals in HSE06, plus any spin–orbit shift, lined up by the atoms' potentials in each slab's middle, and followed to the interface along any field there. The spin–orbit shifts of LaSF are from r²SCAN in VASP.", "check_against_measurements": {"summary": "The barriers were compared with published measurements on 249 pairs, whatever face was measured and with a pair's two barriers related by its measured gap, and were 0.45 eV off for electrons and 0.53 for holes (root mean square), with the largest misses on wide gaps. Their differences between two substrates under one metal beat predicting none, though for electrons only narrowly without the gaps of over 5 eV, but those between two metals on one substrate didn't: they were 0.44 eV off against 0.38, though 70% of those measured at 0.2 eV or more had the right sign. The works were compared with those of 62 pairs, mostly from liquid drops on ceramics or glass and then raised by 28% (the median by which the solid metals' calculated surface energies exceed their liquids' measured surface tensions), and were 0.76 J/m² too high on average, most of all on nitrides, SiC and diamond, and their differences were worse than predicting none (1.04 against 0.54 J/m²). The dipole is unchecked. Where two metals' barriers were calculated to differ by 0.65 eV or more, the measured difference was typically a third of that, so a ranking of metals is the calculation's, and may not hold in real contacts. The 25 electron barriers that were calculated at 0.6 eV or less, with 1.5 eV or more for holes, were 0.5 eV too low on average. About a fifth of the library was added after this comparison: most of its magnets, ordered alloys and semimetals, every crystal of over 24 atoms, and those with Pr, Nd or a noble gas. Eleven electron barriers with those metals, seven of them Cr's, were then 0.77 eV off, or 0.43 without Cr on BN, which was 2.2 eV too low. Three more were stopped unfinished.", "properties": {"electron barrier": {"bar": "missed, with an error in a change of substrate of 0.63 eV, against a bar of 0.40 and 1.31 for predicting no change", "least_change_taken_as_resolved": "0.65 eV"}, "hole barrier": {"bar": "missed, with an error in a change of substrate of 0.80 eV, against a bar of 0.40 and 1.71 for predicting no change", "least_change_taken_as_resolved": "0.8 eV"}}, "failed": {"a barrier's change between two metals on one substrate": "an error of 0.44 eV, against a bar of 0.40 and 0.38 for predicting no change", "work of separation": "an error in a change of 1.04 J/m², against a bar of 0.45 and 0.54 for predicting no change"}}, "known_limit": "Against measurements of liquid metals on crystals with a gap, this method's works of separation did worse than predicting no change. They are those of ideal, clean faces, and can be many times the measured ones, above all on diamond, SiC and nitrides.", "warnings": ["Nothing tests how far the two crystals would react in time, or whether this interface could be grown. Other faces, endings or oxygen contents can give very different values."], "caution": "Some of these results are doubtful; see the notes after them.", "substrate": {"formula": "LaSF", "space_group": "P4/nmm", "lattice_lengths_A": [4.039, 4.039, 6.932], "face": "(001)", "cells_in_the_ending": 1, "outer_planes_before_relaxing": "S, La at 0.8 Å, F₂ at 2.4 Å", "on_the_relaxed_bare_face": "each element's outermost atom lies at a depth of 0.0 Å for S, 0.9 Å for La and 2.5 Å for F", "hse06_gap_eV": 2.35, "r2scan_rvv10_gap_without_spin_orbit_coupling_eV": 1.82, "spin_orbit_coupling_included": true, "bare_ionisation_energy_eV": 7.01, "bare_electron_affinity_eV": 4.66}, "film": {"formula": "ZrSi2", "space_group": "Cmcm", "lattice_lengths_A": [3.682, 14.811, 3.664], "face": "(010)", "cells_in_the_ending": 1, "outer_planes_before_relaxing": "Zr, Si at 0.8 Å, Si at 2.3 Å", "on_the_relaxed_bare_face": "each element's outermost atom lies at a depth of 0.0 Å for Si and 1.1 Å for Zr", "note": "The lattice lengths are the unstrained crystal's, and the bare levels the strained film's.", "bare_work_function_eV": 4.07}, "fit": "5 cells of ZrSi₂(010) on 4 of LaSF(001), with [201] along [100], in 65.2 Å² and 132 atoms; the film is strained by −1.4% and −1.9% in the plane and +1.5% along its normal", "values": {"electron_barrier_eV": -0.19, "hole_barrier_eV": 2.55, "work_of_separation_J_per_m2": 1.32, "shortest_distance_across_A": 2.52, "interface_dipole_eV": -0.4}, "standard_errors": {"electron_barrier_eV": 0.2, "hole_barrier_eV": 0.2, "interface_dipole_eV": 0.2}, "definitions": {"electron_barrier_eV": "The substrate's conduction edge less the Fermi level.", "hole_barrier_eV": "The Fermi level less the substrate's valence edge.", "work_of_separation_J_per_m2": "The energy to part the interface into two relaxed slabs, with the film still strained.", "shortest_distance_across_A": "The shortest distance between an atom of the substrate and one of the film.", "interface_dipole_eV": "How far joining raises the film's levels against the substrate's, from where a common vacuum level puts them.", "standard_errors": "Rough allowances for tied endings, a field in a slab, charge in r²SCAN's bands or a semimetal's gap on the k-mesh. They aren't statistical, and leave out the method's own error."}, "search": ["the learned potential PET-MAD, with D3's dispersion, relaxed 30 placings of 3 pairs of endings, and has a work of separation of 1.64 J/m² for this one, against its own bare slabs", "LaSF ends, before relaxing and in one cell of its face, in S, La at 0.8 Å, F₂ at 2.4 Å", "ZrSi₂ ends, before relaxing and in one cell of its face, in Zr, Si at 0.8 Å, Si at 2.3 Å"], "other_endings": ["with ZrSi₂ ending in Si, Zr at 0.8 Å, Si₂ at 2.9 Å, the search's own cells rank 0.47 J/m² behind in the same DFT, and that pair was taken no further", "with ZrSi₂ ending in Si₂, Zr at 2.1 Å, Si at 2.9 Å, the search's own cells rank 0.65 J/m² behind in the same DFT, and that pair was taken no further"], "bonding": "shortest distance across 2.52 Å (Zr–S, the film's atom first); contacts within 1.17 times their covalent radii and 0.7 Å of both atoms' shortest: Zr–S 12.3 per nm² at 2.52–3.25 Å", "structure": {"cell_A": [[8.077, 0.0, 0.0], [0.0, 8.077, 0.0], [0.0, 0.0, 48.0]], "symbols": "S La F F La S S La F F La S S La F F La S S La F F La S S La F F La S S La F F La S S La F F La S S La F F La S S La F F La S S La F F La S S La F F La S S La F F La S Si Si Zr Si Si Zr Si Si Zr Si Si Zr Si Si Zr Si Si Zr Si Si Zr Si Si Zr Si Si Zr Si Si Zr Si Si Zr Si Si Zr Si Si Zr Si Si Zr Si Si Zr Si Si Zr Si Si Zr Si Si Zr Si Si Zr Si Si Zr", "substrate_atoms": 72, "positions_from_the_learned_potential_A": [[2.02, 0.0, 7.04], [0.0, 2.01, 7.93], [0.01, 8.07, 9.55], [2.02, 2.02, 9.55], [2.02, 8.08, 11.15], [0.0, 2.02, 11.98], [2.02, 0.0, 14.08], [0.0, 2.02, 14.9], [0.0, 0.0, 16.49], [2.02, 2.02, 16.49], [2.02, 0.0, 18.09], [0.0, 2.02, 18.91], [2.02, 0.0, 21.01], [8.08, 2.02, 21.78], [0.02, 8.02, 23.44], [2.08, 2.03, 23.44], [2.05, 0.05, 24.99], [0.0, 2.02, 25.66], [2.02, 4.04, 7.04], [0.0, 6.05, 7.93], [0.01, 4.03, 9.55], [2.02, 6.05, 9.55], [2.02, 4.04, 11.15], [0.0, 6.06, 11.98], [2.02, 4.04, 14.08], [0.0, 6.06, 14.9], [0.0, 4.04, 16.49], [2.02, 6.06, 16.49], [2.02, 4.04, 18.09], [0.0, 6.06, 18.91], [2.02, 4.04, 21.01], [0.0, 6.06, 21.76], [8.07, 4.09, 23.44], [2.06, 6.08, 23.52], [1.97, 4.06, 24.99], [0.01, 6.06, 26.05], [6.06, 0.0, 7.04], [4.04, 2.01, 7.93], [4.04, 8.07, 9.55], [6.06, 2.02, 9.55], [6.06, 8.08, 11.15], [4.04, 2.02, 11.98], [6.06, 0.0, 14.08], [4.04, 2.02, 14.9], [4.04, 0.0, 16.49], [6.06, 2.02, 16.49], [6.06, 0.0, 18.09], [4.04, 2.02, 18.91], [6.06, 0.0, 21.01], [4.04, 2.02, 21.77], [4.06, 8.05, 23.52], [6.01, 2.01, 23.44], [6.12, 8.05, 24.99], [4.04, 2.02, 26.06], [6.06, 4.04, 7.04], [4.04, 6.05, 7.93], [4.04, 4.03, 9.55], [6.06, 6.05, 9.55], [6.06, 4.04, 11.15], [4.04, 6.06, 11.98], [6.06, 4.04, 14.08], [4.04, 6.06, 14.9], [4.04, 4.04, 16.49], [6.06, 6.06, 16.49], [6.06, 4.04, 18.09], [4.04, 6.06, 18.91], [6.06, 4.04, 21.01], [4.04, 6.06, 21.78], [4.02, 4.06, 23.53], [6.03, 6.03, 23.52], [6.04, 3.98, 24.99], [4.05, 6.06, 26.27], [3.23, 7.67, 40.96], [4.04, 2.01, 40.96], [2.43, 1.2, 38.77], [4.85, 0.4, 37.99], [0.81, 0.39, 36.44], [3.23, 7.67, 35.61], [1.62, 6.86, 33.45], [2.43, 1.2, 33.45], [4.04, 2.01, 31.32], [3.21, 7.7, 30.51], [2.37, 1.17, 28.84], [1.63, 6.77, 28.18], [0.0, 6.05, 40.96], [0.81, 0.39, 40.96], [7.27, 7.66, 38.77], [1.62, 6.86, 37.99], [5.66, 6.86, 36.44], [0.0, 6.05, 35.61], [6.46, 5.24, 33.45], [7.27, 7.66, 33.45], [0.79, 0.4, 31.29], [0.0, 6.05, 30.36], [7.25, 7.71, 28.8], [6.44, 5.33, 28.18], [4.85, 4.44, 40.96], [5.66, 6.85, 40.96], [4.04, 6.05, 38.77], [6.47, 5.24, 37.99], [2.43, 5.24, 36.44], [4.85, 4.43, 35.61], [3.23, 3.63, 33.45], [4.04, 6.05, 33.45], [5.67, 6.86, 31.31], [4.87, 4.4, 30.51], [4.04, 6.05, 29.11], [3.32, 3.63, 28.2], [1.62, 2.82, 40.96], [2.43, 5.24, 40.96], [0.81, 4.43, 38.77], [3.24, 3.63, 37.99], [7.27, 3.63, 36.44], [1.62, 2.82, 35.61], [0.0, 2.01, 33.45], [0.81, 4.43, 33.45], [2.41, 5.24, 31.31], [1.63, 2.82, 30.4], [0.83, 4.39, 28.8], [0.0, 2.01, 28.19], [6.46, 1.21, 40.96], [7.27, 3.62, 40.96], [5.66, 2.82, 38.77], [0.0, 2.01, 37.99], [4.04, 2.01, 36.44], [6.46, 1.2, 35.61], [4.85, 0.39, 33.45], [5.66, 2.82, 33.45], [7.29, 3.63, 31.29], [6.45, 1.21, 30.4], [5.71, 2.86, 28.84], [4.76, 0.4, 28.2]], "relaxed_positions_A": [[2.02, 0.0, 7.04], [0.0, 2.01, 7.93], [0.01, 8.07, 9.55], [2.02, 2.02, 9.55], [2.02, 8.08, 11.15], [0.0, 2.02, 11.98], [2.02, 0.0, 14.08], [0.0, 2.02, 14.9], [0.0, 0.0, 16.49], [2.02, 2.02, 16.49], [2.02, 0.0, 18.09], [0.0, 2.02, 18.91], [2.02, 0.0, 21.01], [8.08, 2.02, 21.8], [0.02, 8.02, 23.42], [2.07, 2.03, 23.41], [2.06, 0.04, 24.99], [0.0, 2.02, 25.64], [2.02, 4.04, 7.04], [0.0, 6.05, 7.93], [0.01, 4.03, 9.55], [2.02, 6.05, 9.55], [2.02, 4.04, 11.15], [0.0, 6.06, 11.98], [2.02, 4.04, 14.08], [0.0, 6.06, 14.9], [0.0, 4.04, 16.49], [2.02, 6.06, 16.49], [2.02, 4.04, 18.09], [0.0, 6.06, 18.91], [2.02, 4.04, 21.01], [0.0, 6.06, 21.79], [8.06, 4.09, 23.42], [2.04, 6.07, 23.51], [1.98, 4.05, 24.98], [0.0, 6.06, 26.07], [6.06, 0.0, 7.04], [4.04, 2.01, 7.93], [4.04, 8.07, 9.55], [6.06, 2.02, 9.55], [6.06, 8.08, 11.15], [4.04, 2.02, 11.98], [6.06, 0.0, 14.08], [4.04, 2.02, 14.9], [4.04, 0.0, 16.49], [6.06, 2.02, 16.49], [6.06, 0.0, 18.09], [4.04, 2.02, 18.91], [6.06, 0.0, 21.01], [4.04, 2.02, 21.78], [4.06, 8.07, 23.5], [6.01, 2.0, 23.41], [6.1, 8.07, 24.98], [4.04, 2.02, 26.06], [6.06, 4.04, 7.04], [4.04, 6.05, 7.93], [4.04, 4.03, 9.55], [6.06, 6.05, 9.55], [6.06, 4.04, 11.15], [4.04, 6.06, 11.98], [6.06, 4.04, 14.08], [4.04, 6.06, 14.9], [4.04, 4.04, 16.49], [6.06, 6.06, 16.49], [6.06, 4.04, 18.09], [4.04, 6.06, 18.91], [6.06, 4.04, 21.01], [4.04, 6.06, 21.79], [4.02, 4.05, 23.5], [6.04, 6.04, 23.5], [6.03, 4.0, 24.98], [4.05, 6.07, 26.18], [3.23, 7.67, 41.0], [4.04, 2.01, 41.0], [2.42, 1.2, 38.8], [4.85, 0.4, 38.03], [0.81, 0.4, 36.47], [3.23, 7.67, 35.64], [1.61, 6.86, 33.48], [2.42, 1.2, 33.48], [4.04, 2.01, 31.34], [3.2, 7.72, 30.5], [2.34, 1.16, 28.82], [1.61, 6.76, 28.19], [-0.0, 6.05, 41.0], [0.81, 0.39, 41.0], [7.27, 7.67, 38.8], [1.62, 6.86, 38.03], [5.65, 6.86, 36.47], [-0.0, 6.05, 35.64], [6.46, 5.24, 33.48], [7.27, 7.67, 33.48], [0.79, 0.4, 31.32], [-0.0, 6.05, 30.39], [7.25, 7.73, 28.85], [6.46, 5.34, 28.19], [4.84, 4.44, 41.0], [5.65, 6.85, 41.0], [4.04, 6.05, 38.8], [6.46, 5.24, 38.03], [2.42, 5.24, 36.47], [4.84, 4.44, 35.64], [3.23, 3.63, 33.48], [4.04, 6.05, 33.48], [5.67, 6.86, 31.33], [4.87, 4.38, 30.5], [4.04, 6.05, 29.12], [3.31, 3.6, 28.23], [1.61, 2.82, 41.0], [2.42, 5.24, 41.0], [0.81, 4.43, 38.8], [3.23, 3.63, 38.03], [7.27, 3.63, 36.47], [1.61, 2.82, 35.64], [-0.0, 2.01, 33.48], [0.81, 4.44, 33.48], [2.41, 5.24, 31.33], [1.62, 2.81, 30.42], [0.83, 4.38, 28.84], [-0.0, 2.01, 28.16], [6.46, 1.21, 41.0], [7.27, 3.62, 41.0], [5.65, 2.82, 38.8], [-0.0, 2.01, 38.03], [4.04, 2.01, 36.47], [6.46, 1.21, 35.64], [4.84, 0.4, 33.48], [5.65, 2.82, 33.48], [7.29, 3.63, 31.32], [6.45, 1.21, 30.42], [5.74, 2.87, 28.81], [4.76, 0.42, 28.22]], "largest_force_eV_per_A": 0.034}, "notes_on_the_results": {"warnings": ["The Fermi level has reached r²SCAN's own conduction band, whose carriers hold it back, so the barriers are less sure. The edges are read just behind the relaxed atoms.", "A negative barrier's size isn't reliable, since the edges were corrected after the charge had settled, and the k-mesh misses the band's extremum. It means that there is little or no barrier, and that the other is about the gap.", "Alone, the slab of ZrSi₂ has rearranged, moving an atom of Si by 1.8 Å. Its bare levels are that slab's, and the work is measured against it.", "The joined cell is the search's own, and wasn't started again from the lower bare film, so it may not be the lowest. A lower one would have a higher work, and could have another line-up and dipole.", "The comparison with measurements had each search's own bare slabs and joined cell, so it doesn't test a work that is found this way."]}, "run_times": ["structure search with the learned potential PET-MAD and D3 (132 atoms): 135 s on 16 vCPUs (AMD EPYC).", "r²SCAN+rVV10 potentials and edges of a bulk crystal in our DFT code (6 atoms): 9 s on 16 vCPUs (Intel Xeon).", "HSE06 band edges of a bulk crystal in our DFT code (6 atoms): 19 s on 16 vCPUs (Intel Xeon).", "r²SCAN+rVV10 relaxation of a slab in our DFT code, 7 runs (60 to 132 atoms): 26 to 518 s each on 16 vCPUs (AMD EPYC, Intel Xeon).", "r²SCAN+rVV10 single point of a slab in our DFT code, 7 runs (60 to 132 atoms): 25 to 534 s each on 16 vCPUs (AMD EPYC, Intel Xeon).", "r²SCAN+rVV10 relaxation of the film that starts from the table's slab in our DFT code (60 atoms): 95 s on 16 vCPUs (Intel Xeon).", "r²SCAN+rVV10 single point of the film that starts from the table's slab in our DFT code (60 atoms): 89 s on 16 vCPUs (Intel Xeon).", "HSE06 band edges of LaSF, at listed points and over the zone, in our DFT code (6 atoms): 13 s on 16 vCPUs (Intel Xeon)."]}